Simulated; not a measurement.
{"series": "added HX (5.2 per nm²), on a rearranged form of amorphous InGaZnO₄ with OH", "what_changes": "the halogen X", "about": "These values are gathered from the members' own records, and the series may have further members that aren't given here. A pair of members is compared in the methods that have both. The methods disagree on it if two put it in opposite orders, each by more than any stated margin, and it's otherwise too close to tell if one is within that margin. Signs are counted likewise. A percentage is null where the mean size is within the margin. Agreement between methods doesn't show that they're right.", "quantities": [{"quantity": "the mean energy of HX(g) → HX(surface, split or whole), in eV", "methods_and_checks": ["r²SCAN+rVV10, on the lowest structures that a search on learned potentials and DFT's relaxations found. A mean or a change counts from the starting surface. RPBE, rev-vdW-DF2 and HSE06 are single points on the r²SCAN+rVV10 structures and lattice, and of those only rev-vdW-DF2 has dispersion. The cell keeps the untreated lattice, so a modified layer can be strained. Energies have no zero-point, thermal or spin–orbit terms, and none is a barrier. These values haven't been checked against measurements. The starting surface is a rearranged form, which a search with nothing added found below the surface as it was first made."], "members": [{"member": "F", "note": "Back bonds broken in the cell: 7 (3 of them to the starting surface's bridging OH, NHₓ or F). Added atoms that lie beneath a neighbour, other than H on N, O or a halogen: 0. Still whole: 0 of the 6 HF. New bonds among the surface's own atoms: 1 In–O and 1 Ga–O. Formed, and still on the surface: 3 H₂O (3 bonded to an atom of the surface).", "r²SCAN+rVV10": -1.35, "RPBE": -0.74, "rev-vdW-DF2": -1.14, "HSE06": -1.06}, {"member": "Cl", "note": "Back bonds broken in the cell: 9 (1 of them to the starting surface's bridging OH, NHₓ or F). Added atoms that lie beneath a neighbour, other than H on N, O or a halogen: 1. Atoms other than H, N, O, S and halogens that lie over 1.2 Å from the starting places that they best match: 2 Zn (up to 6.1 Å; 2 lifted by over 1.5 Å, and at most 2.9). Still whole: 0 of the 6 HCl. New bonds among the surface's own atoms: 1 Ga–O and 2 Zn–O. New bonds to the starting surface's terminal groups aren't counted, though those can take part. Formed, and still on the surface: 1 H₂O (1 bonded to an atom of the surface).", "r²SCAN+rVV10": -1.59, "RPBE": -0.95, "rev-vdW-DF2": -1.42, "HSE06": -1.34}], "agreement": {"margin": 0.03, "all methods": {"on_each_member's_sign": {"agree": 2, "disagree": 0}, "on_each_pair's_order": {"agree": 1, "disagree": 0}}, "RPBE against r²SCAN+rVV10": {"on_each_member's_sign": {"agree": 2, "disagree": 0}, "on_each_pair's_order": {"agree": 1, "disagree": 0}, "mean_difference": 0.625, "mean_absolute_difference_as_percent_of_the_mean_size": 42.5, "mean_absolute_difference_in_changes_between_members_as_percent_of_their_mean_size": 12.5}, "rev-vdW-DF2 against r²SCAN+rVV10": {"on_each_member's_sign": {"agree": 2, "disagree": 0}, "on_each_pair's_order": {"agree": 1, "disagree": 0}, "mean_difference": 0.19, "mean_absolute_difference_as_percent_of_the_mean_size": 12.9, "mean_absolute_difference_in_changes_between_members_as_percent_of_their_mean_size": 16.7}, "HSE06 against r²SCAN+rVV10": {"on_each_member's_sign": {"agree": 2, "disagree": 0}, "on_each_pair's_order": {"agree": 1, "disagree": 0}, "mean_difference": 0.27, "mean_absolute_difference_as_percent_of_the_mean_size": 18.4, "mean_absolute_difference_in_changes_between_members_as_percent_of_their_mean_size": 16.7}}}, {"quantity": "the rise of the vacuum level over the slab's inside, in eV", "methods_and_checks": ["r²SCAN+rVV10, on the lowest structures that a search on learned potentials and DFT's relaxations found. A mean or a change counts from the starting surface. RPBE, rev-vdW-DF2 and HSE06 are single points on the r²SCAN+rVV10 structures and lattice, and of those only rev-vdW-DF2 has dispersion. The cell keeps the untreated lattice, so a modified layer can be strained. Energies have no zero-point, thermal or spin–orbit terms, and none is a barrier. These values haven't been checked against measurements. The starting surface is a rearranged form, which a search with nothing added found below the surface as it was first made. A rebuilt layer's shift of levels depends on the structure that its search ended in, which all the methods share. In 76 such layers a second search moved it by a mean 22% (0.24 eV) in r²SCAN+rVV10, and by up to 2 eV, with a change of sign. It moved 78 plain overlayers' shifts by a mean 4%, and seven of those by 0.05 to 0.5 eV."], "members": [{"member": "F", "r²SCAN+rVV10": 0.82, "RPBE": 0.8, "rev-vdW-DF2": 0.79, "HSE06": 0.87}, {"member": "Cl", "r²SCAN+rVV10": 1.16, "RPBE": 1.16, "rev-vdW-DF2": 1.09, "HSE06": 1.18}], "agreement": {"margin": 0.03, "all methods": {"on_each_member's_sign": {"agree": 2, "disagree": 0}, "on_each_pair's_order": {"agree": 1, "disagree": 0}}, "RPBE against r²SCAN+rVV10": {"on_each_member's_sign": {"agree": 2, "disagree": 0}, "on_each_pair's_order": {"agree": 1, "disagree": 0}, "mean_difference": -0.01, "mean_absolute_difference_as_percent_of_the_mean_size": 1.0, "mean_absolute_difference_in_changes_between_members_as_percent_of_their_mean_size": 5.9}, "rev-vdW-DF2 against r²SCAN+rVV10": {"on_each_member's_sign": {"agree": 2, "disagree": 0}, "on_each_pair's_order": {"agree": 1, "disagree": 0}, "mean_difference": -0.05, "mean_absolute_difference_as_percent_of_the_mean_size": 5.1, "mean_absolute_difference_in_changes_between_members_as_percent_of_their_mean_size": 11.8}, "HSE06 against r²SCAN+rVV10": {"on_each_member's_sign": {"agree": 2, "disagree": 0}, "on_each_pair's_order": {"agree": 1, "disagree": 0}, "mean_difference": 0.035, "mean_absolute_difference_as_percent_of_the_mean_size": 3.5, "mean_absolute_difference_in_changes_between_members_as_percent_of_their_mean_size": 8.8}}}, {"quantity": "the energy to take off GaX₃(g), in eV", "methods_and_checks": ["r²SCAN+rVV10. Each value is one local removal from the lowest structure that a search found, with ligands from within 5 Å. What stays behind was only relaxed, so a value is an upper bound, and can jump by several eV between members with the atom that was within reach and how well its hole heals. All the methods share those structures, so their agreement doesn't make such a jump a trend in etching. None has been checked against a measurement. RPBE, rev-vdW-DF2 and HSE06 are single points on the r²SCAN+rVV10 structures and lattice, and of those only rev-vdW-DF2 has dispersion. The cell keeps the untreated lattice, so a modified layer can be strained. Energies have no zero-point, thermal or spin–orbit terms, and none is a barrier."], "members": [{"member": "F", "note": "Bonds cut: 3 Ga–O, 2 Ga–F and 2 Zn–F. It had 1 of its 3 ligands, and took 2 from other atoms. With the rest in its lowest known form it would be 4.26 eV in r²SCAN+rVV10.", "r²SCAN+rVV10": 4.98, "RPBE": 2.56, "rev-vdW-DF2": 4.0, "HSE06": 4.01}, {"member": "Cl", "note": "Bonds cut: 3 Ga–O and 2 Zn–Cl. It had 1 of its 3 ligands, and took 2 from other atoms.", "r²SCAN+rVV10": 4.64, "RPBE": 2.05, "rev-vdW-DF2": 3.87, "HSE06": 3.5}], "agreement": {"margin": 0.03, "all methods": {"on_each_member's_sign": {"agree": 2, "disagree": 0}, "on_each_pair's_order": {"agree": 1, "disagree": 0}}, "RPBE against r²SCAN+rVV10": {"on_each_member's_sign": {"agree": 2, "disagree": 0}, "on_each_pair's_order": {"agree": 1, "disagree": 0}, "mean_difference": -2.5, "mean_absolute_difference_as_percent_of_the_mean_size": 52.1, "mean_absolute_difference_in_changes_between_members_as_percent_of_their_mean_size": 50.0}, "rev-vdW-DF2 against r²SCAN+rVV10": {"on_each_member's_sign": {"agree": 2, "disagree": 0}, "on_each_pair's_order": {"agree": 1, "disagree": 0}, "mean_difference": -0.875, "mean_absolute_difference_as_percent_of_the_mean_size": 18.2, "mean_absolute_difference_in_changes_between_members_as_percent_of_their_mean_size": 61.8}, "HSE06 against r²SCAN+rVV10": {"on_each_member's_sign": {"agree": 2, "disagree": 0}, "on_each_pair's_order": {"agree": 1, "disagree": 0}, "mean_difference": -1.06, "mean_absolute_difference_as_percent_of_the_mean_size": 21.9, "mean_absolute_difference_in_changes_between_members_as_percent_of_their_mean_size": 50.0}}}, {"quantity": "the energy to take off ZnX₂(g), in eV", "methods_and_checks": ["r²SCAN+rVV10. Each value is one local removal from the lowest structure that a search found, with ligands from within 5 Å. What stays behind was only relaxed, so a value is an upper bound, and can jump by several eV between members with the atom that was within reach and how well its hole heals. All the methods share those structures, so their agreement doesn't make such a jump a trend in etching. None has been checked against a measurement. RPBE, rev-vdW-DF2 and HSE06 are single points on the r²SCAN+rVV10 structures and lattice, and of those only rev-vdW-DF2 has dispersion. The cell keeps the untreated lattice, so a modified layer can be strained. Energies have no zero-point, thermal or spin–orbit terms, and none is a barrier."], "members": [{"member": "F", "note": "Bonds cut: 3 Zn–O, 1 Zn–F and 1 Ga–F. It had 2 of its 2 ligands already.", "r²SCAN+rVV10": 3.69, "RPBE": 1.76, "rev-vdW-DF2": 2.9, "HSE06": 2.93}, {"member": "Cl", "note": "Bonds cut: 3 Zn–O and 1 Zn–Cl. It had 1 of its 2 ligands, and took 1 from other atoms.", "r²SCAN+rVV10": 2.89, "RPBE": 1.12, "rev-vdW-DF2": 2.33, "HSE06": 2.07}], "agreement": {"margin": 0.03, "all methods": {"on_each_member's_sign": {"agree": 2, "disagree": 0}, "on_each_pair's_order": {"agree": 1, "disagree": 0}}, "RPBE against r²SCAN+rVV10": {"on_each_member's_sign": {"agree": 2, "disagree": 0}, "on_each_pair's_order": {"agree": 1, "disagree": 0}, "mean_difference": -1.85, "mean_absolute_difference_as_percent_of_the_mean_size": 56.2, "mean_absolute_difference_in_changes_between_members_as_percent_of_their_mean_size": 20.0}, "rev-vdW-DF2 against r²SCAN+rVV10": {"on_each_member's_sign": {"agree": 2, "disagree": 0}, "on_each_pair's_order": {"agree": 1, "disagree": 0}, "mean_difference": -0.675, "mean_absolute_difference_as_percent_of_the_mean_size": 20.5, "mean_absolute_difference_in_changes_between_members_as_percent_of_their_mean_size": 28.8}, "HSE06 against r²SCAN+rVV10": {"on_each_member's_sign": {"agree": 2, "disagree": 0}, "on_each_pair's_order": {"agree": 1, "disagree": 0}, "mean_difference": -0.79, "mean_absolute_difference_as_percent_of_the_mean_size": 24.0, "mean_absolute_difference_in_changes_between_members_as_percent_of_their_mean_size": 7.5}}}, {"quantity": "the energy to take off H₂O(g), in eV", "methods_and_checks": ["r²SCAN+rVV10. Each value is one local removal from the lowest structure that a search found, with ligands from within 5 Å. What stays behind was only relaxed, so a value is an upper bound, and can jump by several eV between members with the atom that was within reach and how well its hole heals. All the methods share those structures, so their agreement doesn't make such a jump a trend in etching. None has been checked against a measurement. RPBE, rev-vdW-DF2 and HSE06 are single points on the r²SCAN+rVV10 structures and lattice, and of those only rev-vdW-DF2 has dispersion. The cell keeps the untreated lattice, so a modified layer can be strained. Energies have no zero-point, thermal or spin–orbit terms, and none is a barrier."], "members": [{"member": "F", "note": "Bonds cut: 1 Zn–O. It had 2 of its 2 ligands already.", "r²SCAN+rVV10": 1.15, "RPBE": 0.46, "rev-vdW-DF2": 0.96, "HSE06": 0.84}, {"member": "Cl", "note": "Bonds cut: 1 Zn–O. It had 2 of its 2 ligands already.", "r²SCAN+rVV10": 0.98, "RPBE": 0.42, "rev-vdW-DF2": 0.8, "HSE06": 0.76}], "agreement": {"margin": 0.03, "all methods": {"on_each_member's_sign": {"agree": 2, "disagree": 0}, "on_each_pair's_order": {"agree": 1, "disagree": 0}}, "RPBE against r²SCAN+rVV10": {"on_each_member's_sign": {"agree": 2, "disagree": 0}, "on_each_pair's_order": {"agree": 1, "disagree": 0}, "mean_difference": -0.625, "mean_absolute_difference_as_percent_of_the_mean_size": 58.7, "mean_absolute_difference_in_changes_between_members_as_percent_of_their_mean_size": 76.5}, "rev-vdW-DF2 against r²SCAN+rVV10": {"on_each_member's_sign": {"agree": 2, "disagree": 0}, "on_each_pair's_order": {"agree": 1, "disagree": 0}, "mean_difference": -0.185, "mean_absolute_difference_as_percent_of_the_mean_size": 17.4, "mean_absolute_difference_in_changes_between_members_as_percent_of_their_mean_size": 5.9}, "HSE06 against r²SCAN+rVV10": {"on_each_member's_sign": {"agree": 2, "disagree": 0}, "on_each_pair's_order": {"agree": 1, "disagree": 0}, "mean_difference": -0.265, "mean_absolute_difference_as_percent_of_the_mean_size": 24.9, "mean_absolute_difference_in_changes_between_members_as_percent_of_their_mean_size": 52.9}}}]}